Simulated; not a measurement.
{"formula": "YMg5Ag2", "space_group": "Immm", "property": "orbital make-up of the electronic states", "method": {"name": "r²SCAN, with Löwdin's projections of the states", "program": "our DFT code", "known_error": "In our tests on 61 crystals, our DFT code and VASP agreed within 0.05 eV on a centre and 1 point on a share nine times in ten, but another choice of orbitals often changes a share by 10 to 60% of itself, and typically moves a centre by 0.1 eV, or by 0.3 for an early metal's d and 0.7 for a metal's p."}, "notes": ["Our DFT code projects the states on free atoms' orbitals, made orthogonal by Löwdin's method, and our own script averages over energy, so counts and shares are approximate.", "A shell's centre is the mean energy of the middle 80% of its filled states, over all its element's atoms, and its marks are the means around their 10% and 90% points. Its count includes its share of the bonds, so a formally empty shell has one too.", "Energies are from the Fermi level, and states are counted down to −12 eV, or −17 for Y 4d. A shell may have gaps between its marks, so its centre is a mean and needn't be a level. Weight in a distant band can pull a mark far out, and the centre too.", "Densities of states are of both spins, and are converged to about 5%, except beside narrow peaks and in dips. Those at the Fermi level are averaged over about 0.1 eV, so beside a steep edge they take in its tail.", "The d shell of Y is wide enough to take in part of the neighbours' states, so its weight in the filled states and at the Fermi level can be too high."], "caution": "Some of these results are doubtful; see the notes after them.", "values": {"filled_shells": {"Y 4d": {"electrons_per_atom": 2.4, "centre_eV": -1.35, "lower_mark_eV": -4.3, "upper_mark_eV": -0.2}, "Ag 4d": {"electrons_per_atom": 9.9, "centre_eV": -5.3, "lower_mark_eV": -5.6, "upper_mark_eV": -4.9}}, "states_at_the_fermi_level_per_eV_per_atom": 0.46, "mean_states_per_eV_per_atom_in_ranges_from_the_fermi_level": {"−1.5 to 0 eV": 0.46, "−0.3 to 0 eV": 0.5, "0 to 0.3 eV": 0.42, "0 to 1.5 eV": 0.39}, "shares_at_the_fermi_level_percent": {"Y 4d": 36, "Ag 4d": 2, "the rest": 63}, "states_at_the_fermi_level_per_eV_per_atom_of_its_element": {"Y 4d": 1.31, "Ag 4d": 0.035}}, "structure": {"cell": {"a": 3.626, "b": 8.765, "c": 11.082}, "sites": [["Y", "2a", 0, 0, 0], ["Mg", "2d", 0.5, 0, 0.5], ["Mg", "8l", 0, 0.2046, 0.356], ["Ag", "4j", 0.5, 0, 0.2349]], "relaxed_in": "r²SCAN", "starting_structure": "a guess, made by putting other elements into a known structure and scaling its cell"}, "ground_state": {"method": "r²SCAN", "program": "our DFT code", "energy_above_hull_meV_per_atom": 25, "magnetic_order": "none"}, "notes_on_the_results": {"notes": ["Within 1.5 eV of the Fermi level the density of states, per eV and atom and averaged over about 0.1 eV, is highest (0.55) at −0.60 eV. Within 1.5 eV of the Fermi level it is lowest (0.35) at +0.45 eV.", "The rest of the states lies in shells that aren't named, such as most elements' outer s, or in no orbital, as between the atoms. At the Fermi level it is so large that the named shells are a poor description. Most metals' empty p shells aren't projected on, so their neighbours' counts and shares take in part of that weight.", "The remaining notes are on the crystal's structure and ground state.", "The crystal's relaxation moved far from the starting structure."]}, "run_times": {"this_property": ["Our DFT code, r²SCAN single point with density of states (8 atoms, 11×11×11 k-mesh, 20×20×20 k-mesh for the density of states): 33 s on 16 vCPUs (AMD EPYC)."]}}